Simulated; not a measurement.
{"material": "F-43m LiAlSi(110) on F-43m ZnTe(110)", "family": "junctions of semiconductors and insulators", "design": {"substrate": "ZnTe", "film": "LiAlSi", "fit": 1}, "method": "One abrupt interface between two stoichiometric slabs in vacuum, at 0 K, with the film strained to the substrate. Indices are on the axes of each space group's standard setting. Each crystal was relaxed beforehand in r²SCAN+rVV10 in VASP. The learned potential PET-MAD ranked its faces and endings, and with D3 chose the arrangement, and but for magnetic metals and some other magnets set the film's thinning and inner displacements and each slab's far face, which DFT holds as they are. r²SCAN+rVV10 in our DFT code (PAW, 480 eV, dipole correction) relaxed up to 6 Å on each side of the interface, and the same atoms of each slab alone, for up to three pairs of endings. The values are those of the pair with the highest work of separation less the cost of its two cuts, which is the potential's less what the bare slabs gain in DFT. Band edges are those of the unstrained bulk crystals in HSE06, plus any spin–orbit shift from r²SCAN in VASP, lined up by the atoms' potentials in each slab's middle, and followed to the interface along any field there.", "check_against_measurements": {"summary": "The valence offsets were compared with published measurements on 103 pairs, whatever face was measured, and the conduction offsets on 40, many of them derived from measured gaps. They were 0.91 and 0.93 eV off (root mean square). Half of the valence offsets were within 0.38 eV, but 19 missed by over 1 eV, and the worst by 3.9 eV. Sorted afterwards, those with a face that is said to be made neutral by a partly filled plane, or with a warning of a field, did no better than predicting no change, and those with a gap of over 6 eV were about 1.2 eV off. The work and the dipole are unchecked. About a fifth of the library was added after this comparison: most of its magnets, ordered alloys and semimetals, every crystal of over 24 atoms, and those with Pr, Nd or a noble gas.", "properties": {"valence offset": {"bar": "missed, with a mean error in a change of 0.92 eV, against a bar of 0.35 and 1.76 for predicting no change", "least_change_taken_as_resolved": "0.95 eV"}, "conduction offset": {"bar": "missed, with a mean error in a change of 0.70 eV, against a bar of 0.35 and 1.42 for predicting no change", "least_change_taken_as_resolved": "0.95 eV"}}}, "known_limit": "Our DFT code often warns that a k-mesh, which is shifted off Γ, lacks the crystal's symmetry. For 107 bulk crystals with that warning, the HSE06 gaps were within 0.1 eV of VASP's. Its effect on the slabs is untested.", "warnings": ["Nothing tests how far the two crystals would react in time, or whether this interface could be grown. Other faces, endings or oxygen contents can give very different values."], "substrate": {"formula": "ZnTe", "space_group": "F-43m", "lattice_lengths_A": [6.085, 6.085, 6.085], "face": "(110)", "cells_in_the_ending": 1, "outer_planes_before_relaxing": "ZnTe, ZnTe at 2.2 Å", "on_the_relaxed_bare_face": "each element's outermost atom lies at a depth of 0.0 Å for Te and 0.7 Å for Zn", "hse06_gap_eV": 2.03, "r2scan_rvv10_gap_without_spin_orbit_coupling_eV": 1.83, "spin_orbit_coupling_included": true, "bare_ionisation_energy_eV": 5.37, "bare_electron_affinity_eV": 3.34}, "film": {"formula": "LiAlSi", "space_group": "F-43m", "lattice_lengths_A": [5.909, 5.909, 5.909], "face": "(110)", "cells_in_the_ending": 1, "outer_planes_before_relaxing": "LiAlSi, LiAlSi at 2.1 Å", "on_the_relaxed_bare_face": "each element's outermost atom lies at a depth of 0.0 Å for Li, 0.3 Å for Si and 0.8 Å for Al", "note": "The lattice lengths are the unstrained crystal's, and the bare levels the strained film's.", "hse06_gap_eV": 0.46, "r2scan_rvv10_gap_without_spin_orbit_coupling_eV": 0.27, "spin_orbit_coupling_included": false, "bare_ionisation_energy_eV": 4.2, "bare_electron_affinity_eV": 3.74}, "fit": "1 cell of LiAlSi(110) on 1 of ZnTe(110), with [1-10] along [1-10], in 26.2 Å² and 51 atoms; the film is strained by +3.0% and +3.0% in the plane and −1.0% along its normal", "values": {"valence_offset_eV": 0.75, "conduction_offset_eV": -0.82, "work_of_separation_J_per_m2": 1.36, "shortest_distance_across_A": 2.42, "interface_dipole_eV": -0.41, "alignment": "straddling (type I), with the lower conduction edge in LiAlSi and the higher valence edge in LiAlSi"}, "standard_errors": {}, "definitions": {"valence_offset_eV": "The film's valence edge less the substrate's.", "conduction_offset_eV": "The film's conduction edge less the substrate's.", "work_of_separation_J_per_m2": "The energy to part the interface into two relaxed slabs, with the film still strained.", "shortest_distance_across_A": "The shortest distance between an atom of the substrate and one of the film.", "interface_dipole_eV": "How far joining raises the film's levels against the substrate's, from where a common vacuum level puts them."}, "search": ["the learned potential PET-MAD, with D3's dispersion, relaxed 32 placings, and has a work of separation of 1.48 J/m² for this one", "ZnTe ends, before relaxing and in one cell of its face, in ZnTe, ZnTe at 2.2 Å", "LiAlSi ends, before relaxing and in one cell of its face, in LiAlSi, LiAlSi at 2.1 Å"], "other_endings": [], "bonding": "shortest distance across 2.42 Å (Si–Zn, the film's atom first); contacts within 1.17 times their covalent radii and 0.7 Å of both atoms' shortest: Si–Zn 3.8 per nm² at 2.42 Å, Al–Te 3.8 per nm² at 2.73 Å, Li–Te 3.8 per nm² at 2.74 Å, Li–Zn 7.6 per nm² at 2.91 Å", "structure": {"cell_A": [[4.303, 0.0, 0.0], [0.0, 6.085, 0.0], [0.0, 0.0, 53.76]], "symbols": "Zn Te Zn Te Zn Te Zn Te Zn Te Zn Te Zn Te Zn Te Zn Te Li Al Si Li Al Si Li Al Si Li Al Si Li Al Si Li Al Si Li Al Si Li Al Si Li Al Si Li Al Si Li Al Si", "substrate_atoms": 18, "positions_from_the_learned_potential_A": [[4.3, 5.62, 7.41], [2.15, 4.4, 6.68], [2.15, 3.06, 8.94], [4.3, 1.53, 9.05], [0.0, 6.07, 11.19], [2.15, 4.55, 11.15], [2.15, 3.04, 13.32], [0.0, 1.52, 13.32], [0.0, 0.0, 15.47], [2.15, 4.56, 15.47], [2.15, 3.04, 17.62], [0.0, 1.52, 17.62], [0.0, 0.01, 19.76], [2.16, 4.58, 19.76], [2.16, 3.01, 21.85], [0.01, 1.51, 21.93], [0.01, 0.19, 24.23], [2.16, 4.59, 24.02], [2.15, 0.01, 47.08], [2.16, 2.73, 46.29], [0.0, 1.62, 46.8], [0.01, 3.22, 44.66], [0.01, 0.14, 44.76], [2.16, 4.72, 44.75], [2.16, 0.12, 42.65], [2.16, 3.11, 42.68], [0.0, 1.6, 42.64], [0.0, 3.16, 40.61], [0.0, 0.08, 40.61], [2.15, 4.65, 40.61], [2.16, 0.11, 38.54], [2.15, 3.13, 38.54], [0.0, 1.61, 38.54], [0.0, 3.16, 36.47], [0.0, 0.08, 36.47], [2.15, 4.65, 36.47], [2.16, 0.11, 34.4], [2.15, 3.13, 34.4], [0.0, 1.61, 34.4], [0.0, 3.16, 32.33], [0.0, 0.08, 32.33], [2.15, 4.65, 32.33], [2.16, 0.12, 30.28], [2.16, 3.12, 30.28], [0.0, 1.6, 30.29], [0.01, 3.18, 28.23], [0.01, 0.1, 28.21], [2.16, 4.66, 28.23], [2.16, 0.15, 26.18], [2.16, 3.04, 26.25], [0.01, 1.64, 26.18]], "relaxed_positions_A": [[4.3, 5.62, 7.41], [2.15, 4.4, 6.68], [2.15, 3.06, 8.94], [4.3, 1.53, 9.05], [0.0, 6.07, 11.19], [2.15, 4.55, 11.15], [2.15, 3.04, 13.32], [0.0, 1.52, 13.32], [0.0, 0.0, 15.47], [2.15, 4.56, 15.47], [2.15, 3.04, 17.62], [0.0, 1.52, 17.62], [0.01, 0.01, 19.77], [2.16, 4.58, 19.75], [2.16, 3.01, 21.85], [0.01, 1.52, 21.92], [0.01, 0.19, 24.24], [2.16, 4.59, 24.01], [2.16, 0.0, 47.12], [2.16, 2.73, 46.33], [0.01, 1.61, 46.84], [0.01, 3.21, 44.7], [0.01, 0.13, 44.8], [2.16, 4.71, 44.79], [2.16, 0.11, 42.69], [2.16, 3.1, 42.72], [0.01, 1.59, 42.68], [0.01, 3.15, 40.65], [0.01, 0.08, 40.65], [2.16, 4.64, 40.64], [2.16, 0.11, 38.58], [2.16, 3.12, 38.58], [0.01, 1.6, 38.58], [0.01, 3.15, 36.51], [0.01, 0.08, 36.51], [2.16, 4.64, 36.51], [2.16, 0.11, 34.44], [2.16, 3.12, 34.44], [0.01, 1.6, 34.44], [0.01, 3.15, 32.37], [0.01, 0.08, 32.37], [2.16, 4.64, 32.37], [2.16, 0.11, 30.3], [2.16, 3.11, 30.3], [0.01, 1.6, 30.31], [0.01, 3.17, 28.25], [0.01, 0.09, 28.23], [2.16, 4.66, 28.23], [2.16, 0.15, 26.19], [2.16, 3.04, 26.26], [0.01, 1.64, 26.18]], "largest_force_eV_per_A": 0.024}, "run_times": ["structure search with the learned potential PET-MAD and D3 (51 atoms): 60 s on 16 vCPUs (AMD EPYC).", "r²SCAN+rVV10 potentials and edges of a bulk crystal in our DFT code, 2 runs (2 to 3 atoms): 4 to 9 s each on 16 vCPUs (AMD EPYC, Intel Xeon).", "HSE06 band edges of a bulk crystal in our DFT code, 2 runs (2 to 3 atoms): 5 to 26 s each on 16 vCPUs (AMD EPYC, Intel Xeon).", "r²SCAN+rVV10 relaxation of a slab in our DFT code, 3 runs (18 to 51 atoms): 13 to 41 s each on 16 vCPUs (AMD EPYC).", "r²SCAN+rVV10 single point of a slab in our DFT code, 3 runs (18 to 51 atoms): 12 to 88 s each on 16 vCPUs (AMD EPYC, Intel Xeon)."]}